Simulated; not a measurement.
{"property": "how strain changes a point defect's energies", "host": "rutile SnO2", "formula": "SnO2", "defect": "W on a site of Sn", "symbol": "W_Sn", "method": "Plane-wave PAW DFT, in a supercell of 120 sites with one k-point away from Γ, Gaussian smearing of 0.01 eV and no symmetry, at 0 K and without vibrations, dispersion or spin–orbit coupling. Each charge starts from its own lowest site, structure and spin, which a search of many sites, rebonded shapes and random moves had found in r²SCAN and HSE06, without strain. HSE06 relaxed the atoms to 0.005 eV/Å without strain, and to 0.01 at each strain of the series. DD-r²SCAN and r²SCAN each moved the atoms again, without strain. Each method has its own lattice and elastic constants, and its cutoff's middle is 510 eV in HSE06, 570 eV in DD-r²SCAN and 570 eV in r²SCAN. DD-r²SCAN is a dielectric-dependent global hybrid on r²SCAN, whose 24.3% of exact exchange is the inverse of r²SCAN's optical permittivity. G₀W₀ gives only the slope of the host's gap, on r²SCAN's orbitals and lattice and among 4×4×4 k-points, and warned that its gap or screening isn't converged. Each relaxed cell was searched for lower electronic states, with an open shell's net spin held. A strained one starts from the unstrained structure and magnetic order, so another form may come lower under strain. Dipoles come from the stress less the perfect supercell's, averaged over the defect's own symmetry. Charged formation energies have Kumagai and Oba's correction, with r²SCAN's static permittivity and its slope in the strain. Their dipoles take the band edge's own slope, in place of the program's estimated offset.", "known_error": "Against measurements, and as a share of their mean size, HSE06 missed the volumes of 12 dopants in Si, Ge, GaAs and diamond by 20% on average, the pressure shifts of 16 levels in Si, Ge, GaAs and InP by 19%, and the traceless dipoles of 6 defects in Si and diamond by 26%, with every clear sign right. Most of those levels' shifts are largely the band's own. No other host was checked, and so no oxide or nitride.", "definitions": "Strain and stress are positive in tension. The conventional cell's a lies along x and its b in the plane of x and y, and tensors are listed as xx, yy, zz, yz, xz and xy. The elastic dipole is minus the formation energy's slope in the strain, with the atoms' chemical potentials fixed. The relaxation volume is that energy's slope in the pressure, where 1 Å³ is 6.24 meV/GPa. It's the crystal's change of volume at a fixed number of sites. An atom's listed neighbours are only its nearest, and may leave out bonds that are over about a tenth longer. A charged defect's values depend on where its electrons go, and have the Fermi level tied to the valence band's top unless they name the conduction band. Where a strain splits either edge, dipoles and slopes take its mean, while the series takes the highest valence state and the lowest conduction one. Under biaxial strain the crystal is a film on the named plane with a free face, and under uniaxial stress a bar along the named direction with free sides, both by linear elasticity. The values hold only for the printed form and its copies under the host's symmetry. Any form on an unlike site or along an unlike bond wasn't strained, though it can lie close in energy and have slopes of the other sign.", "notes": ["All the methods share a supercell and k-point that needn't have the host's symmetry. Where an unpaired electron has nearly equal orbitals to choose from, that can pick one or turn the dipole."], "host_crystal": {"space_group": "P4_2/mnm", "a_b_c_Å": {"HSE06": [4.755, 4.755, 3.188], "DD-r²SCAN": [4.721, 4.721, 3.172], "r²SCAN": [4.76, 4.76, 3.201]}, "volume_per_atom_Å3": {"HSE06": 12.01, "DD-r²SCAN": 11.78, "r²SCAN": 12.08}, "bulk_modulus_GPa": {"HSE06": 206, "DD-r²SCAN": 227, "r²SCAN": 203}, "elastic_constants_in_HSE06_GPa": {"C11": 259, "C12": 173, "C13": 155, "C33": 454, "C44": 101, "C66": 206}, "band_gap_eV": {"HSE06": 2.94, "DD-r²SCAN": 4.32, "r²SCAN": 1.78}, "gap_under_pressure_meV_per_GPa": {"HSE06": 55.0, "DD-r²SCAN": 53.7, "r²SCAN": 53.5, "G₀W₀": 69.0}, "dipole_to_add_per_unit_charge_for_the_conduction_band_in_HSE06_eV": [10.5, 10.5, 15.2, 0.0, 0.0, 0.0]}, "states": [{"charge": 2, "net_spin_μB": 0, "structure_in_HSE06": {"point_group_within_0.1_Å": "mmm", "in_words": "One W has 6 O at 1.91 to 1.95 Å, and lies on a site of Sn, which in the perfect crystal has 6 neighbours at a mean 2.06 Å.", "nearest_atoms_Å": ["W 0.00 0.00 0.00", "O -0.89 0.89 1.44", "O 0.89 -0.89 -1.44", "O 0.89 -0.89 1.44", "O -0.89 0.89 -1.44", "O -1.37 -1.38 0.00", "O 1.37 1.38 0.00"]}, "Bader_charges_and_volumes_in_HSE06": "W +3.30 e and 8.6 Å³; the perfect host's O -1.32 e and 13.1 Å³; the perfect host's Sn +2.64 e and 9.8 Å³", "elastic_dipole_eV": {"HSE06": [-4.9, -4.9, -6.1, 0.0, 0.0, -5.7], "DD-r²SCAN": [-5.3, -5.3, -6.1, 0.0, 0.0, -5.6], "r²SCAN": [-5.0, -5.0, -5.7, 0.0, 0.0, -5.3]}, "relaxation_volume_Å3": {"HSE06": -4.0, "DD-r²SCAN": -3.8, "r²SCAN": -4.1}, "relaxation_volume_with_the_Fermi_level_at_the_conduction_band_Å3": {"HSE06": 13.7, "DD-r²SCAN": 13.4, "r²SCAN": 13.1}, "slopes_of_the_formation_energy": {"meV_per_%_of_biaxial_strain": {"(0 0 1)": {"HSE06": 56, "DD-r²SCAN": 63, "r²SCAN": 61}}, "meV_per_%_of_strain_under_uniaxial_stress": {"[1 0 0]": {"HSE06": 12, "DD-r²SCAN": 13, "r²SCAN": 12}}}}, {"charge": 1, "net_spin_μB": 1, "structure_in_HSE06": {"point_group_within_0.04_Å": "mmm", "in_words": "One W has 6 O at 1.95 to 1.99 Å, and lies on a site of Sn, which in the perfect crystal has 6 neighbours at a mean 2.06 Å. The largest moments, in μB, are 0.78 on W.", "nearest_atoms_Å": ["W 0.00 0.00 0.00", "O -1.38 -1.38 0.00", "O 1.38 1.38 0.00", "O -0.89 0.89 1.53", "O 0.89 -0.89 -1.53", "O 0.89 -0.89 1.53", "O -0.89 0.89 -1.53"]}, "Bader_charges_and_volumes_in_HSE06": "W +2.95 e and 9.8 Å³", "elastic_dipole_eV": {"HSE06": [-5.5, -5.5, -2.4, 0.0, 0.0, -1.0], "DD-r²SCAN": [-5.8, -5.8, -2.1, 0.0, 0.0, -1.0], "r²SCAN": [-5.4, -5.4, -2.1, 0.0, 0.0, -0.8]}, "relaxation_volume_Å3": {"HSE06": -3.9, "DD-r²SCAN": -3.6, "r²SCAN": -3.8}, "relaxation_volume_with_the_Fermi_level_at_the_conduction_band_Å3": {"HSE06": 4.9, "DD-r²SCAN": 5.0, "r²SCAN": 4.8}, "slopes_of_the_formation_energy": {"meV_per_%_of_biaxial_strain": {"(0 0 1)": {"HSE06": 94, "DD-r²SCAN": 100, "r²SCAN": 93}}, "meV_per_%_of_strain_under_uniaxial_stress": {"[1 0 0]": {"HSE06": 20, "DD-r²SCAN": 20, "r²SCAN": 19}}}}], "levels": [{"transition": "(+2/+1)", "above_the_valence_band_eV": {"HSE06": 2.05, "DD-r²SCAN": 2.49, "r²SCAN": 1.32}, "growth_of_its_distance_from_the_valence_band_meV_per_GPa": {"HSE06": 0, "DD-r²SCAN": 1, "r²SCAN": 2}, "growth_of_its_distance_from_the_conduction_band_meV_per_GPa": {"HSE06": 55, "DD-r²SCAN": 52, "r²SCAN": 52}}], "agreement_of_the_methods": "Each of the defect's volumes and slopes has 3 methods. Of the 9 that aren't close to zero, they agree on every sign, and their range is a median 7% of the largest size.", "series_in_HSE06": {"hydrostatic_pressure": {"volume_change_%": [-1.5, 0.0, 1.5], "pressure_GPa": [3.22, 0.0, -2.96], "band_gap_eV": [3.117, 2.944, 2.778], "charge_+2": {"change_in_formation_energy_meV": [-75, 0, 69], "the_same_at_the_conduction_band_meV": [270, 0, -263], "mean_distance_from_W_to_its_6_nearest_O_Å": [1.919, 1.924, 1.929]}, "charge_+1": {"change_in_formation_energy_meV": [-75, 0, 73], "the_same_at_the_conduction_band_meV": [98, 0, -94], "mean_distance_from_W_to_its_6_nearest_O_Å": [1.967, 1.973, 1.979]}, "(+2/+1)_above_the_valence_band_eV": [2.053, 2.053, 2.056]}, "biaxial_strain_on_(0 0 1)": {"strain_%": [-2.0, -1.0, 0.0, 1.0, 2.0], "stress_GPa": [-6.99, -3.38, 0.0, 3.14, 6.02], "volume_change_per_unit_strain": 1.32, "band_gap_eV": [3.184, 3.058, 2.944, 2.844, 2.76], "rise_of_the_valence_top_beyond_its_mean_slope_meV": [-8, -2, 0, -2, -9], "charge_+2": {"change_in_formation_energy_meV": [-131, -57, 0, 44, 69], "the_same_at_the_conduction_band_meV": [348, 170, 0, -157, -300], "mean_distance_from_W_to_its_6_nearest_O_Å": [1.916, 1.92, 1.924, 1.928, 1.932]}, "charge_+1": {"change_in_formation_energy_meV": [-198, -96, 0, 90, 173], "the_same_at_the_conduction_band_meV": [42, 18, 0, -11, -12], "mean_distance_from_W_to_its_6_nearest_O_Å": [1.965, 1.969, 1.973, 1.977, 1.98]}, "(+2/+1)_above_the_valence_band_eV": [1.987, 2.014, 2.053, 2.099, 2.157]}, "uniaxial_stress_along_[1 0 0]": {"strain_%": [-1.0, 0.0, 1.0], "stress_GPa": [-1.34, 0.0, 1.36], "volume_change_per_unit_strain": 0.27, "band_gap_eV": [2.968, 2.944, 2.923], "charge_+2": {"change_in_formation_energy_meV": [-16, 0, 7], "the_same_at_the_conduction_band_meV": [32, 0, -36], "mean_distance_from_W_to_its_6_nearest_O_Å": [1.923, 1.924, 1.925]}, "charge_+1": {"change_in_formation_energy_meV": [-21, 0, 18], "the_same_at_the_conduction_band_meV": [2, 0, -3], "mean_distance_from_W_to_its_6_nearest_O_Å": [1.972, 1.973, 1.974]}, "(+2/+1)_above_the_valence_band_eV": [2.047, 2.053, 2.064]}}, "run_times": ["HSE06 relaxation and search for lower states of the perfect supercell, in the DFT code (120 atoms): 27 s on one H200.", "HSE06 relaxation and search for lower states, in the DFT code, 2 runs (120 atoms): 27 to 38 s each on one H100.", "HSE06 relaxations and searches for lower states under strain of the perfect supercell, in the DFT code, 2 runs (120 atoms): 42 to 43 s each on one H200.", "HSE06 relaxations and searches for lower states under strain of the perfect supercell, in the DFT code (120 atoms): 67 s on one H100.", "HSE06 relaxations and searches for lower states under strain, in the DFT code, 2 runs (120 atoms): 178 to 185 s each on one H100.", "DD-r²SCAN relaxation and search for lower states of the perfect supercell, in the DFT code (120 atoms): 31 s on one H200.", "DD-r²SCAN relaxation and search for lower states, in the DFT code, 2 runs (120 atoms): 35 to 46 s each on one H100.", "r²SCAN relaxation and search for lower states of the perfect supercell, in the DFT code (120 atoms): 69 s on 8 vCPUs (AMD EPYC).", "r²SCAN relaxation and search for lower states, in the DFT code, 2 runs (120 atoms): 214 to 251 s each on 8 vCPUs (Intel Xeon)."]}